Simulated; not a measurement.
{"formula": "Y2Pd3P", "space_group": "Fmmm", "property": "Bader charges", "method": {"name": "r²SCAN, with Bader's analysis of the density", "program": "our DFT code", "known_error": "In our tests on over 100 crystals, our DFT code's and VASP's mean charges of an element differed by 0.01 e in the median, and by about 0.3 e at most, in perchlorates, where our DFT code's match a calculation with all the electrons."}, "notes": ["A Bader charge is not an oxidation state: in a salt it's usually smaller, and in an alloy it also counts how the atoms share the space.", "Our own script averages the atoms' charges, and gives any maximum of the density on a bond between two like atoms of a non-metal or metalloid to those atoms.", "Electrons between the atoms, as in an electride, count as an atom's unless the density has a maximum there."], "values": {"mean_charges_e": {"Y": 1.82, "Pd": -0.92, "P": -0.88}, "mean_basin_volumes_Å3": {"Y": 15.1, "Pd": 22.4, "P": 20.5}}, "structure": {"cell": {"a": 7.347, "b": 8.508, "c": 15.061}, "sites": [["Y", "8f", 0.25, 0.25, 0.25], ["Y", "8g", 0.2436, 0, 0], ["Pd", "8i", 0, 0, 0.178], ["Pd", "16m", 0, 0.2366, 0.4129], ["P", "8i", 0, 0, 0.3341]], "relaxed_in": "r²SCAN", "starting_structure": "a guess, made by putting other elements into a known structure and scaling its cell"}, "ground_state": {"method": "r²SCAN", "program": "our DFT code", "energy_above_hull_meV_per_atom": 183, "magnetic_order": "none"}, "run_times": {"this_property": ["Our DFT code, r²SCAN single point with Bader charges (12 atoms, 384 k-points): 11 s on 16 vCPUs (AMD EPYC)."]}}